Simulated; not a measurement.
{"reaction": "Ru(Me-amd)2(CO)2 + HI → Ru(Me-amd)I(CO)2 + HMe-amd", "what": "Protolysis in the gas: the I of HI takes the place of Me-amd on Ru, and that leaves with its H.", "abbreviations": {"HMe-amd": "N,N'-dimethylacetamidine, C4H10N2", "Me-amd": "N,N'-dimethylacetamidinate, C4H9N2"}, "about": "One reaction of two uncharged molecules in the gas. The first is a precursor for atomic layer or chemical vapour deposition, a fragment of one or the product of its earlier exchanges, and the other a co-reactant, etchant, by-product or radical that it may meet. Such reactions run where doses overlap, and are only analogues of those on a surface. The reaction was listed by rule, so the same pair may react faster in another way, and its molecules may never have been made. Each is taken as a monomer, though some, such as BH3 and many of Al's, dimerise. Formulas show which atoms are joined, and no multiple bonds.", "method": {"program": "PySCF 2.15.1, in Gaussian basis sets with density fitting. Elements beyond Kr have scalar-relativistic core potentials, and lighter ones no relativity.", "search": "The learned potential OrbMol-v2 searched each molecule's shapes, conformers and spins. It sought the path from random guesses with the bonds half made, and by drawing the free molecules together, and followed each saddle down on both sides. Isomers of one complex are taken to interconvert freely.", "structures": "The lowest few forms of each molecule and the lowest path's saddles were relaxed in ωB97X-D3(BJ), in def2-TZVP with def2-SVP on C and H. So were that path's intermediates, and the reactants' complex and the deepest one where the potential binds them by over 34 kJ/mol, in one whole spin. That functional also gave the harmonic vibrations (by finite differences), the dipoles, the Mayer bond orders and the Hirshfeld charges, whose free atoms are spherical, spin-restricted Hartree–Fock ones. A structure that is marked as repeated is ωB97X-V's instead, as are its vibrations.", "energies": "Single points on those structures in def2-TZVPD, with no counterpoise correction. ωB97M-V is the main method, and each molecule has the spin that is lowest in it. Open shells are unrestricted, and so is a singlet saddle, pair's complex or molecule with a partly filled d shell, where ωB97X-D3(BJ) finds that lower. Those states were tested for stability only in that functional, from which the others start. The d⁰ molecules of Cr, Ru and Os were tested too, unless a doubt says otherwise, but are taken as open shells only where all four functionals prefer that by 8 kJ/mol or more, since exact exchange favours it. Other singlet molecules are restricted and untested. r²SCAN has no exact exchange, and usually puts barriers too low. Spin–orbit coupling is left out, but for the levels of free O, OH and halogen atoms, which are from separate first-order PBE0 runs in our DFT code.", "thermal_terms": "Ideal gases at 1 bar, of rigid rotors with unscaled harmonic vibrations, each in one conformer. The entropy of modes under about 100 cm⁻¹ is damped by Grimme's formula. All the methods share these terms.", "rates": "Transition-state theory from the free reactants over each saddle, with Eckart's tunnelling. That is in series with their meeting, as hard spheres 5 Å across, and with the products' parting, by detailed balance with such a meeting (or for a single product, with its falling apart at kT/h). They're forward rates, in the limit of high pressure, with any complex in a steady state. An error of 10 kJ/mol changes one eightfold at 300 °C. The shared entropies' error can be tenfold too, and isn't in the spread."}, "known_errors": ["Against measurements on small molecules, ωB97M-V missed three of our five marks. Its reaction enthalpies are off by 7 kJ/mol on average (8%) in 27 cases with no transition metal, which passed, and by 20 (24%) in 14 with one, which missed. Its 16 rates of abstraction are off threefold on average, which passed. Its 12 other rates are off twentyfold, and their changes between like cases by 106%, which missed. The worst are its only two of transition metals: Ti(NMe2)4 with NH3 is ten million times too slow, for no known reason, and Fe(CO)4 with H2, which changes spin, 20,000 times too fast. Its 20 activation energies are off by 7 kJ/mol (42%), which missed. In that order CCSD(T), which lacks that Ti case, is off by 6%, 16%, elevenfold, eightfold and 21%. Four more cases have no calculated rate. Nearly all the rates are of silanes and germanes, and none is of Mo, W, Ru, Rh or Ir, nor of an exchange between centres, a silylation, an addition to an oxo or a transfer of O.", "In 47 random cases with a rate, most of them small, a separate search from other random starts gave one over ten times higher in 1 (2%), by 300,000 times, and over ten times lower in 2.", "DFT refines only the potential's lowest saddle for a stage, unless that fails. "], "molecules": {"Ru(Me-amd)2(CO)2": {"spin": "singlet", "reacting_bonds": ["Ru–N 2.09 Å, order 0.52; summed over that group's 2 donor atoms, 1.02"], "charges_e": ["Ru +0.42"], "dipole_D": 4.55, "symmetry_number": 2}, "HI": {"spin": "singlet", "reacting_bonds": ["H–I 1.61 Å, order 0.99"], "dipole_D": 0.51, "symmetry_number": 1}, "Ru(Me-amd)I(CO)2": {"repeated": "So it was repeated in ωB97X-V, which gave any structure and vibrations here. ", "spin": "singlet", "reacting_bonds": ["Ru–I 2.64 Å, order 0.97"], "charges_e": ["Ru +0.40"], "dipole_D": 7.02, "symmetry_number": 1}, "HMe-amd": {"spin": "singlet", "reacting_bonds": ["H–N 1.00 Å, order 0.97"], "dipole_D": 2.53, "symmetry_number": 1}}, "reaction_enthalpy_at_298_K_kJ_mol": {"ωB97M-V": -6.5, "PW6B95-D3(BJ)": -12.5, "PBE0-D3(BJ)": -13.8, "r²SCAN-D4": -8.1, "range": "7.3 kJ/mol, 71% of their mean size", "signs": "agree"}, "of_which_zero_point_kJ_mol": 14.3, "reaction_entropy_at_298_K_J_mol_K": 48.6, "ωB97M-V_reaction_free_energy_at_1_bar_kJ_mol": {"100 °C": -25.7, "200 °C": -32.2, "300 °C": -38.8, "400 °C": -45.6}, "paths": [{"whole_spin": "singlet", "tries": 176, "path": "The lowest found. A lower one may exist.", "stages": [{"no_barrier": "On the potential the free reactants can fall together into an intermediate with no barrier. ωB97X-D3(BJ) single points at 22 places on that approach, from +6 to -80 kJ/mol over those molecules in their lowest spins, show none over 4 kJ/mol, though one between two of them wouldn't show, and that functional and basis tend to bind more than ωB97M-V does."}, {"saddle_between": "an intermediate that of the reacting bonds has only the old Ru–N and the new H–N and the products' complex, by descents on the potential, whose saddle is like this one", "imaginary_mode_cm-1": "98i", "enthalpy_over_the_free_reactants_at_298_K_kJ_mol": {"ωB97M-V": -44.9, "PW6B95-D3(BJ)": -43.5, "PBE0-D3(BJ)": -52.6, "r²SCAN-D4": -47.0, "range": "9.1 kJ/mol, 19% of their mean size", "signs": "agree"}, "of_which_zero_point_kJ_mol": 20.6, "entropy_at_298_K_J_mol_K": -171.9, "parting": ["Ru–N 2.10 Å, order 0.42; summed over that group's 2 donor atoms, 0.64", "H–I 2.31 Å, order 0.32"], "forming": ["Ru–I 3.74 Å, order 0.14", "H–N 1.05 Å, order 0.78"], "charge_on_the_first_reactants_atoms_e": 0.45, "structure_Å": "Ru 0.00 0.00 0.00; C -1.99 2.22 2.25; H -1.83 3.09 1.60; H -2.97 1.77 2.03; H -1.99 2.57 3.30; N -0.91 1.28 1.97; C -0.79 0.07 2.63; C -1.45 -0.14 3.95; H -1.09 0.61 4.68; H -1.29 -1.15 4.35; H -2.54 0.01 3.84; N -0.11 -0.78 1.94; C 0.31 -2.09 2.40; H -0.24 -2.87 1.86; H 1.38 -2.21 2.17; H 0.17 -2.24 3.48; C -3.32 -0.37 0.08; H -3.98 0.49 0.24; H -3.87 -1.11 -0.53; H -3.14 -0.84 1.07; N -2.05 -0.02 -0.50; C -1.86 0.84 -1.49; C -2.96 1.57 -2.22; H -3.04 2.60 -1.84; H -2.73 1.62 -3.30; H -3.92 1.07 -2.09; N -0.57 1.00 -1.71; C 0.06 1.95 -2.60; H -0.66 2.33 -3.34; H 0.47 2.80 -2.03; H 0.88 1.46 -3.13; C 1.89 0.33 0.11; O 3.03 0.36 0.10; C 0.34 -1.52 -0.91; O 0.53 -2.50 -1.48; I 1.28 3.42 0.78; H -0.02 1.80 1.79"}], "lowest_complexes_found": [{"what": "the products' complex", "enthalpy_over_the_free_reactants_at_298_K_kJ_mol": {"ωB97M-V": -158.5, "PW6B95-D3(BJ)": -154.5, "PBE0-D3(BJ)": -156.9, "r²SCAN-D4": -145.5, "range": "13.0 kJ/mol, 8% of their mean size", "signs": "agree"}, "entropy_at_298_K_J_mol_K": -161.8, "parting": ["Ru–N 2.17 Å, order 0.38", "H–I 2.51 Å, order 0.13"], "forming": ["Ru–I 2.70 Å, order 0.82", "H–N 1.01 Å, order 0.91"], "charge_on_the_first_reactants_atoms_e": 0.22}, {"what": "an intermediate that of the reacting bonds has only the old Ru–N and the new H–N", "enthalpy_over_the_free_reactants_at_298_K_kJ_mol": {"ωB97M-V": -68.9, "PW6B95-D3(BJ)": -58.2, "PBE0-D3(BJ)": -72.6, "r²SCAN-D4": -62.1, "range": "14.4 kJ/mol, 22% of their mean size", "signs": "agree"}, "entropy_at_298_K_J_mol_K": -162.4, "parting": ["Ru–N 2.13 Å, order 0.38; summed over that group's 2 donor atoms, 0.84", "H–I 2.31 Å, order 0.37"], "forming": ["Ru–I 4.91 Å, order 0.03", "H–N 1.06 Å, order 0.77"], "charge_on_the_first_reactants_atoms_e": 0.51}]}], "rates": {"°C": [100, 200, 300, 400], "log10_rate_constant_cm3_per_molecule_and_s": {"ωB97M-V": [-9.7, -10.3, -10.9, -11.3], "PW6B95-D3(BJ)": [-9.8, -10.4, -11.0, -11.4], "PBE0-D3(BJ)": [-9.6, -9.8, -10.3, -10.8], "r²SCAN-D4": [-9.7, -10.1, -10.7, -11.2], "range": [0.2, 0.6, 0.7, 0.6]}, "ωB97M-V_log10_chance_per_collision": [-0.1, -0.7, -1.3, -1.8], "ωB97M-V_limited_at_300_°C_by": "a saddle", "ωB97M-V_tunnelling_factor_at_the_highest_saddle": [1.0, 1.0, 1.0, 1.0]}, "doubts": ["Some of these results are doubtful; see the notes after them."], "notes_on_the_results": {"doubts": ["Its highest saddle lies below the free reactants in electronic energy, where transition-state theory overstates the rate.", "At 100 °C and 1 bar a complex's free energy in ωB97M-V is 73 kJ/mol under both the free reactants' and the products'. So once collisions have cooled it the pair can be held there, and the products may come far more slowly than this rate, which counts only free reactants."]}, "run_times": ["search over shapes, conformers and spins, with the learned potential OrbMol-v2 (35 atoms): 506 s on 16 vCPUs (AMD EPYC).", "ωB97X-D3(BJ) relaxations and vibrations, and single points in four functionals, in PySCF (35 atoms): 7,007 s on 32 vCPUs (AMD EPYC).", "search over shapes, conformers and spins, with the learned potential OrbMol-v2, 3 runs (2 to 21 atoms): 7 to 193 s each on 4 vCPUs (AMD EPYC, Intel Xeon).", "ωB97X-D3(BJ) relaxations and vibrations, and single points in four functionals, in PySCF (2 atoms): 11 s on 4 vCPUs (AMD EPYC).", "ωB97X-D3(BJ) relaxations and vibrations, and single points in four functionals, in PySCF (21 atoms): 7,374 s on 16 vCPUs (AMD EPYC).", "ωB97X-D3(BJ) relaxations and vibrations, and single points in four functionals, in PySCF (16 atoms): 518 s on 8 vCPUs (Intel Xeon).", "search for a reaction's path, with the learned potential OrbMol-v2, 2 runs (37 atoms): 1,616 to 2,278 s each on 16 vCPUs (AMD EPYC, Intel Xeon).", "ωB97X-D3(BJ) single points along a path, in PySCF (37 atoms): 4,326 s on 32 vCPUs (AMD EPYC).", "ωB97X-D3(BJ) saddle search and vibrations, and single points in four functionals, in PySCF (37 atoms): 8,987 s on 32 vCPUs (AMD EPYC).", "ωB97X-D3(BJ) relaxation of a complex, its vibrations, and single points in four functionals, in PySCF, 2 runs (37 atoms): 9,411 to 10,337 s each on 32 vCPUs (AMD EPYC, Intel Xeon).", "ωB97X-V relaxations and vibrations, and single points in four functionals, in PySCF (21 atoms): 3,230 s on 32 vCPUs (Intel Xeon)."]}